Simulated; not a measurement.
{"property": "local vibrational modes of a defect", "host": "monoclinic HfO₂", "formula": "HfO2", "defect": "Mg on a site of Hf", "symbol": "Mg_Hf", "charge": "-2", "space_group_of_the_host": "P2_1/c", "series": ["Local modes of an atom on a site of Hf in monoclinic HfO₂", "Local modes of Mg_Hf in monoclinic HfO₂, by charge", "Local modes of Mg_Hf(-2) across hosts"], "method": "Every value is calculated by DFT, and not measured, in the plane-wave PAW program VASP 6.6.1, and is in the meta-GGA r²SCAN unless it's under another method's name. The cell has 96 sites, on the lattice of r²SCAN in our DFT code, with one mean-value k-point, a cutoff of 500 eV and the PAW files Hf_sv_GW, Mg and O_GW_new. Its charge has a uniform background, and its forces no correction for that. Each run began with a rough one in PBEsol, from neutral atoms, whose mismatch in charge can set off a BRMIX warning there. The form and spin that it starts from were the lowest at this charge in HSE06, in a search of many sites, shapes and spins in our DFT code, on an earlier build, in which this charge is stable for some Fermi levels. That leaves out states whose carrier spreads into the host's bands. Such a search misses a lower form in about 4% of cases. r²SCAN relaxed that start, and moved the light atom (Mg#1) by ±0.02 Å along three axes. The other force constants began as the perfect supercell's in r²SCAN, with guessed springs for new bonds. Those that a local mode needs were then calculated, by further moves along it, until at least 95% of it lay along calculated moves. That analysis is by our own code. To compare methods, the screened hybrid HSE06 and the GGAs PBEsol and RPBE were each set to relax the defect in that cell, and to move one light atom there along its stiffest axis. All keep that one lattice. Each method's own would change its values. There is no dispersion term, spin–orbit coupling, temperature or zero-point expansion of the lattice.", "lab_check": "For modes of heavier atoms, r²SCAN passed a check against 45 measured lines in semiconductors, with none in an oxide. It found no mode for one. Its harmonic values of the rest were 2.0% off on average and 9% at worst, and its changes between defects in one host were 8% off, with the right sign in 269 of the 270 that were over 3%. HSE06 was about 2% off, and PBEsol and RPBE 3 to 4% too low. Over both H and heavier atoms, 45 isotope shifts were 4.6% off. Most of the measured lines were read in abstracts, reviews and tables, and no mode in a gap of the host's bands was among them.", "known_error": "In 95 defects in oxides, nitrides and other crystals with wide gaps, a cell of about twice this size changed local modes by 0.5% on average and 2.6% at most, but for one that relaxed otherwise. A 2×2×2 k-mesh changed those of about 120 defects by 0.2% on average and 3% at most. Harder PAW files at 950 eV changed 115 defects' modes by 0.5% on average and 7% at most. Moving every atom changed three defects' by at most 0.2%. A mode near a band's edge can count as local in one cell and not in another, and one can be missed if it's weakly localised, above all in a gap, or if it lies mostly on a displaced neighbour. Under 1,000 cm⁻¹ HSE06's values, which come from its forces, are now and then rough. ", "definitions": "A local mode here lies outside the perfect crystal's phonon bands (over 1% above their top, or in a gap and 2.5% clear of them), and has at least 30% of its kinetic energy on the light atoms and their neighbours. The defect's other atoms may have modes of their own, which are given apart, and only where they were calculated and lie over 2% above the bands. The point group is that of the atoms within about 3 Å of the defect, to 0.05 Å. Modes that it makes degenerate are given as one, at their mean, since the cell's shape and its k-points can split them, and can lower the point group too. Wavenumbers are harmonic unless they're called anharmonic, and are for each element's commonest isotope. Whether a mode shows in infrared absorption or Raman scattering isn't calculated. A light atom's force constants and own wavenumbers are with every other atom held, along its three principal axes, and aren't lines of a spectrum. Its quartiles are those of the wavenumbers among which its kinetic energy along that axis is shared once all atoms move. Inside the host's bands these are rough, since they rest mostly on the perfect crystal's force constants, and are no sharp lines. A small v is a vacancy.", "notes": ["In the run with a net spin of 2 μB the energy stopped changing before the density was self-consistent, so that energy is rough."], "structure_in_r²SCAN": {"shape": "One Mg lies on a 7-fold site of Hf, with 7 O at 2.02 to 2.48 Å.", "point_group": "C1", "atoms_Å": {"Mg#1": "0.000 0.000 0.000", "O#2": "-1.708 -1.045 -0.231", "O#3": "-1.084 1.588 0.776", "O#4": "-0.682 0.698 -1.902", "O#5": "0.726 -1.425 1.504", "O#6": "1.180 -1.548 -1.153", "O#7": "1.683 1.187 -0.955", "O#8": "1.287 1.161 1.767"}, "largest_force_left_eV/Å": 0.009}, "electrons_in_r²SCAN": {"net_spin_μB": 0, "least_gap_within_one_spin_at_the_k_point_eV": 4.73, "energies_of_other_net_spins_above_it_unrelaxed_eV": {"2 μB": 4.76}}, "top_of_the_host's_phonon_bands_in_r²SCAN": "820 cm⁻¹, from the force constants of a perfect cell of 144 sites. Those lack the long-range field of the longest longitudinal optical waves, which may lie higher, or in a gap. Without that field a gap among the optical bands can also close, and a mode in it then isn't listed.", "local_modes": "In r²SCAN none was found about Mg#1, whose motion is shared among the host's own modes, or only weakly localised.", "light_atoms_in_r²SCAN": [{"atom": "Mg#1", "neighbours_Å": {"O#2": 2.016, "O#3": 2.074, "O#4": 2.138, "O#5": 2.196, "O#6": 2.263, "O#7": 2.27, "O#8": 2.475}, "principal_axes": [{"axis": "-0.94 -0.26 -0.22", "force_constant_eV/Å²": 9.13, "own_wavenumber_cm⁻¹": 322, "quartiles_cm⁻¹": [290, 310, 320]}, {"axis": "0.27 -0.96 0.01", "force_constant_eV/Å²": 7.34, "own_wavenumber_cm⁻¹": 289, "quartiles_cm⁻¹": [260, 280, 300]}, {"axis": "-0.21 -0.05 0.98", "force_constant_eV/Å²": 6.27, "own_wavenumber_cm⁻¹": 267, "quartiles_cm⁻¹": [210, 260, 290]}]}], "own_wavenumber_of_Mg#1_along_its_stiffest_axis": {"by_method_cm⁻¹": {"r²SCAN": 322, "HSE06": 317, "PBEsol": 308, "RPBE": 319}, "methods'_range_as_%_of_their_mean": 4.3}, "bonds_by_method_Å": {"mean from Mg#1 to O#2 and O#3": {"r²SCAN": 2.045, "HSE06": 2.048, "PBEsol": 2.05, "RPBE": 2.049}}, "host_crystal": {"primitive_cell_Å": ["5.1136 0.0000 -0.0068", "0.0000 5.1816 0.0000", "-0.8647 0.0000 5.2237"], "supercell_matrices": {"96 sites": [[0, 0, -2], [2, 0, 1], [-1, -2, 0]]}}, "run_times": ["r²SCAN relaxation, force constants and local modes, in VASP, in the small cell (96 atoms): 1,824 s on 16 vCPUs (AMD EPYC).", "HSE06 relaxation and displacements, in VASP, in the small cell (96 atoms): 2,680 s on 32 vCPUs (Intel Xeon).", "PBEsol relaxation and displacements, in VASP, in the small cell (96 atoms): 470 s on 16 vCPUs (AMD EPYC).", "RPBE relaxation and displacements, in VASP, in the small cell (96 atoms): 794 s on 16 vCPUs (Intel Xeon).", "r²SCAN single point at another spin, in VASP, in the small cell (96 atoms): 211 s on 32 vCPUs (Intel Xeon)."]}